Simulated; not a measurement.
{"formula": "Fr2KInAs2", "space_group": "Ibam", "property": "relaxed structure and formation energy", "method": {"name": "r²SCAN+rVV10", "program": "dft", "known_error": "On compounds with a large volume per atom in our tests, it missed measured formation enthalpies by 0.06 eV per atom and volumes by 1.7% on average."}, "notes": ["A learned potential took the relaxation's first steps, and DFT finished it. No distortion of lower symmetry was looked for, except any that an order of spins or orbitals brings, so the crystal may be unstable against one.", "The values with spin–orbit coupling rest on a further run, with no atom moved. All the others leave it out.", "The hull is built from a list of measured and predicted phases of these elements, in the same method. Most of those were relaxed by a learned potential and then loosely by DFT, which in a few left the potential's cell as it was.", "Our list of phases has no other structure of this formula, so none was compared.", "Nearly all the compounds of Fr from which the hull is built are copies of like elements' compounds, so a missing competing phase is likelier than usual.", "Francium has no stable isotope, so this crystal is radioactive."], "caution": "Some of these results are doubtful; see the notes after them.", "structure": {"cell": {"a": 7.558, "b": 16.446, "c": 7.103}, "sites": [["Fr", "8j", 0.2559, 0.3236, 0], ["K", "4a", 0, 0, 0.25], ["In", "4b", 0.5, 0, 0.25], ["As", "8j", 0.1926, 0.5907, 0]], "relaxed_in": "r²SCAN+rVV10", "before_relaxation": {"source": "a guess, made by putting other elements into another crystal's structure, with its cell estimated from like compounds, by learned potentials and a fit to DFT's volumes", "space_group": "Ibam", "cell": {"a": 7.856, "b": 16.433, "c": 7.219}, "sites": [["Fr", "8j", 0.2367, 0.3238, 0], ["K", "4a", 0, 0, 0.25], ["In", "4b", 0.5, 0, 0.25], ["As", "8j", 0.1924, 0.5896, 0]]}}, "values": {"formation_energy_eV_per_atom": -0.622, "energy_above_hull_meV_per_atom": 0, "band_gap_eV": 0.81, "gap_is_direct": false, "least_direct_gap_eV": 0.88, "density_g_per_cm3": 5.64, "volume_Å3_per_atom": 36.79, "magnetic_order": "none", "formation_energy_with_spin_orbit_eV_per_atom": -0.628, "band_gap_with_spin_orbit_eV": 0.78, "least_direct_gap_with_spin_orbit_eV": 0.89, "dimensions_of_bonding": 3, "is_polar": false, "nearest_neighbours_Å": {"In–As": 2.74, "K–As": 3.28, "Fr–As": 3.67}, "neighbours": {"Fr": "6 As (4 at 3.67 to 3.85 and 2 at 4.40 to 4.42 Å), 2 K at 3.87 Å, 2 In at 3.91 Å and 2 Fr at 4.30 Å", "K": "4 As at 3.28 Å [KAs₄, with angles of 90, 115 and 126°]", "In": "4 As at 2.74 Å [InAs₄ tetrahedron, angles 99 to 116°]", "As": "2 In at 2.74 Å (81° apart), 2 K at 3.28 Å and 6 Fr (4 at 3.67 to 3.85 and 2 at 4.40 to 4.42 Å)"}, "shortest_distances_of_other_pairs_Å": {"K–K": 3.55, "In–In": 3.55, "K–In": 3.78}, "lowest_mixture_of_other_formulas": [{"formula": "Fr5In3As4", "space_group": "P2_1/c", "share_of_atoms": 0.346, "formation_energy_eV_per_atom": -0.583, "structure_is_by_analogy": true}, {"formula": "K3InAs2", "space_group": "Ibam", "share_of_atoms": 0.333, "formation_energy_eV_per_atom": -0.604, "structure_is_by_analogy": true}, {"formula": "Fr6InAs3", "space_group": "P2_1/m", "share_of_atoms": 0.247, "formation_energy_eV_per_atom": -0.533, "structure_is_by_analogy": true}, {"formula": "Fr5As4", "space_group": "C2/m", "share_of_atoms": 0.074, "formation_energy_eV_per_atom": -0.545, "structure_is_by_analogy": true}], "energy_above_that_mixture_meV_per_atom": -48}, "notes_on_the_results": {"notes": ["Through its 4 As, In shares edges with 2 In. That count leaves out Fr and K.", "The formation energy is relative to bcc Fr (a calculated form, as the solid has never been made), bcc K, fcc In and grey As.", "The relaxed crystal is itself among the listed phases, one built by analogy with a form of Cs₂KInAs₂.", "No moments survive from a start with parallel spins.", "The band gap is indirect, from a point near k = (0, 0.58, 0) to Γ. At their nearest, the two edges' k-points lie 0.22 Å⁻¹ apart. The least direct gap lies at Γ. Here k is in the reciprocal axes of the conventional cell.", "At its size, the gap in r²SCAN+rVV10 is typically 20 to 40% too narrow, by our tests, and can be under half the real one."]}, "run_times": {"relaxation_and_ground_state": ["The learned potential PET-MAD, first guess at the structure, which DFT may not use (12 atoms): 10 s on 4 vCPUs (AMD EPYC).", "r²SCAN+rVV10 single point, 2 runs (12 atoms): 77 s (32 k-points) and 2.3 min (24 k-points, spin-polarised) on 4 vCPUs (Intel Xeon).", "r²SCAN+rVV10 relaxation, 2 runs (12 atoms): 49 s (96 k-points, 2 steps) and 2.0 min (48 k-points, 8 steps) on 16 vCPUs (Intel Xeon).", "r²SCAN+rVV10 single point with band energies (12 atoms, 48 k-points, bands at 54 k-points): 48 s on 16 vCPUs (Intel Xeon).", "r²SCAN+rVV10 single point with band energies (12 atoms, 48 k-points, bands at 12 k-points): 70 s on 4 vCPUs (Intel Xeon).", "r²SCAN+rVV10+SOC single point with band energies (12 atoms, 32 k-points, bands at 10 k-points): 2.0 min on 16 vCPUs (Intel Xeon).", "Together these used 1.8 vCPU-hours."]}}